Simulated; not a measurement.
{"property": "the binding of an adsorbed atom to a step, and its effect on the step's energy", "crystal": "hcp Ru", "terrace": "(0001)", "step": "the B step (close-packed, with a triangular microfacet)", "guest": "P", "series": ["Adsorbed atoms at the B step (close-packed, with a triangular microfacet) on Ru(0001), by the guest", "P adsorbed at steps, by the surface and its step"], "method": "Plane-wave PAW DFT in VASP 6.6.1, in r²SCAN+rVV10, PBEsol and RPBE, with the datasets P and Ru (made for PBE), a cutoff of 400 eV and 0.3 eV of first-order Methfessel–Paxton smearing, from which the energies are extrapolated to none. In rVV10, b is 11.95. PBEsol relaxed the atoms, keeping their symmetry, until no force passed 0.018 eV/Å, with rough real-space projectors and 5 k-points in the whole zone. Each method's energy is a single point on that structure, stretched to the method's own bulk lattice, on 9 k-points in PBEsol and as dense a mesh in the others. The runs have no spin. There is no spin–orbit, zero-point or thermal term. No reconstruction was tried, though some real faces and edges have one. The slab is a (01-19) vicinal face of 138 atoms, about 5 layers thick with its lowest 69 atoms held, whose terraces are 10.5 Å wide on average, between A and B steps in turn. It has one guest in each 8.1 Å along the steps. All sites share that cell and k-mesh, and the single points have a dipole correction.", "definitions": "The guest was relaxed from 4 hollow, bridge and top sites in the terrace's middle, and from 7 at the step: the hollows beside its edge or its foot, which is the lower terrace's first bare row, and the edge's bridges and tops. Of those starts, 3 were stopped after at most 15 steps, while still moving and over 0.5 eV above the lowest at the same place. Starts that ended alike are listed once, and one that slid to a repeat of a terrace's site nearer to a step is left out, though it can lie lower. Up to three sites at each place, within 0.15 eV of its lowest, then had each method's single point. No vibrations were calculated, so some sites may be saddles. Sites under the surface, at kinks or in place of a host's atom weren't tried, and may lie lower. The binding is the lowest energy in the terrace's middle less the lowest at the step, so a positive one means that the guest gathers at steps. The ratio of occupancies is the Boltzmann factor of that alone, for dilute guests in equilibrium. The change in the step's energy is for moving one guest from the terraces to each 8.1 Å of step. Distances are PBEsol's, with the edge and the terrace's plane taken at the unrelaxed sites, and neighbours' coordinates are along the step, across it towards the lower terrace, and up from the terrace. A change in the work function is from the clean slab's, is converged only to about 0.04 eV, and is left out where a run's density hadn't settled enough for that.", "known_errors": "This method missed our check against 30 observations of whether a guest gathers at steps, which asked it to beat always guessing steps. The sign of r²SCAN+rVV10's binding was right in 27 of the 29 that it was run on, and PBEsol's and RPBE's in 28 of 30, exactly as many as by that guess. Every wrong sign was that of a binding within about 0.06 eV of zero, and r²SCAN+rVV10's for Fe in Pt compared unlike magnetic states. The test is weak: only two of the observed guests stay on terraces, several were seen as rows and not as single atoms, and it doesn't test the binding's size. Those counts are for our usual k-mesh. On a denser one, r²SCAN+rVV10's binding of S on Cu(100) goes from just under zero to 0.02 eV, which makes that sign wrong too. The cell's size is the largest numerical error that we found. In PBEsol tests of guests on Cu, Mo and Ru, terraces about 1.5 times as wide moved the binding by 0.01 to 0.12 eV, which is 5 to 40% of those over 0.1 eV. From five to seven layers, that of Cu in Mo ranged from 0.30 to 0.35 eV. From five to eight, that of In in Cu fell from 0.13 to 0.09 eV, though on a denser k-mesh only from 0.11 to 0.10. Denser meshes moved four guests' bindings by at most 0.02 eV (17%), but that of S on a thinner slab of Cu(100) from 0.03 to 0.06 eV. For 40 guests on Cu and Ag that we chose for their sensitivity to the mesh, one 1.4 times as dense each way as our usual one moved the bindings by a median of 0.03 eV and by at most 0.05 eV, and those over 0.1 eV by 4 to 30%. On Al, a mesh 1.7 times as dense each way as our usual one moved them by up to 0.05 eV, which took that of Ag from 0.25 to 0.20 eV (20%). Relaxing in each method moved those of In and O on Cu, which have no spin, by under 0.01 eV (5%). In r²SCAN+rVV10 it lowered that of Mo in Cu, whose moment differs between methods, by 0.03 eV (19%). Randomly moved starts found no lower site in four cases.", "binding_to_the_step_eV": {"r²SCAN+rVV10": 0.37, "PBEsol": 0.48, "RPBE": 0.3}, "agreement": "The methods agree on its sign, and their range is 46% of their mean.", "lowest_at_the_step": {"r²SCAN+rVV10": "site 3", "PBEsol": "site 3", "RPBE": "site 3"}, "check_of_the_k_mesh": "On the relaxations' mesh, which is about 1.5 times as coarse each way, PBEsol's binding changes by -1 meV (0%), and its energies relative to the terrace by up to 1 meV. The values' own mesh usually errs by much less.", "log10_of_the_ratio_of_the_best_step_site's_occupancy_to_the_best_terrace_site's": {"25 °C": {"r²SCAN+rVV10": 6.2, "PBEsol": 8.2, "RPBE": 5.2}, "200 °C": {"r²SCAN+rVV10": 3.9, "PBEsol": 5.2, "RPBE": 3.2}, "400 °C": {"r²SCAN+rVV10": 2.8, "PBEsol": 3.6, "RPBE": 2.3}}, "change_in_the_step's_energy_at_this_coverage_meV_per_ang": {"r²SCAN+rVV10": -46, "PBEsol": -60, "RPBE": -37}, "clean_A_and_B_steps_mean_energy_from_thicker_slabs_meV_per_ang": {"r²SCAN+rVV10": 229, "PBEsol": 230, "RPBE": 187}, "sites": [{"site": 1, "place": "on the terrace, in an hcp hollow", "nearest_atoms": "3 Ru of the terrace at 2.28 to 2.29 Å", "above_the_terrace's_plane_ang": 1.57, "energy_relative_to_the_lowest_on_the_terrace_eV": {"r²SCAN+rVV10": 0.0, "PBEsol": 0.0, "RPBE": 0.0}, "neighbours_from_the_guest_ang": ["Ru 1.43 0.82 -1.57", "Ru -1.43 0.82 -1.57", "Ru 0.00 -1.68 -1.55"]}, {"site": 2, "place": "on the terrace, in an fcc hollow", "nearest_atoms": "3 Ru of the terrace at 2.31 to 2.33 Å", "above_the_terrace's_plane_ang": 1.72, "energy_above_this_place's_lowest_in_the_relaxations_eV": {"PBEsol": 0.31}}, {"site": 3, "place": "at the step", "nearest_atoms": "1 Ru of the foot at 2.29 Å, 2 Ru of the terrace at 2.45 Å and 2 Ru of the edge at 2.53 Å", "beyond_the_edge_ang": 2.08, "above_the_edge_ang": -0.37, "energy_relative_to_the_lowest_on_the_terrace_eV": {"r²SCAN+rVV10": -0.37, "PBEsol": -0.48, "RPBE": -0.3}, "neighbours_from_the_guest_ang": ["Ru 0.00 -1.37 -1.84", "Ru -1.39 1.06 -1.72", "Ru 1.39 1.06 -1.72", "Ru -1.35 -2.13 0.27", "Ru 1.35 -2.13 0.27"]}, {"site": 4, "place": "at the step", "nearest_atoms": "1 Ru of the edge at 2.23 Å, 1 Ru of the terrace at 2.23 Å and 2 Ru of the foot at 2.50 Å", "beyond_the_edge_ang": 1.95, "above_the_edge_ang": -0.29, "energy_above_this_place's_lowest_in_the_relaxations_eV": {"PBEsol": 0.41}}, {"site": 5, "place": "at the step, in an fcc hollow", "nearest_atoms": "2 Ru of the edge at 2.32 Å and 1 Ru of the terrace at 2.32 Å", "beyond_the_edge_ang": -0.77, "above_the_edge_ang": 1.68, "energy_above_this_place's_lowest_in_the_relaxations_eV": {"PBEsol": 0.65}}, {"site": 6, "place": "at the step, in an hcp hollow", "nearest_atoms": "1 Ru of the edge at 2.28 Å and 2 Ru of the terrace at 2.30 Å", "beyond_the_edge_ang": -1.52, "above_the_edge_ang": 1.56, "energy_above_this_place's_lowest_in_the_relaxations_eV": {"PBEsol": 0.7}}], "clean_slab_in_PBEsol": {"work_function_eV": 4.86, "atom_of_the_terrace": {"neighbours_within_3.1_ang": 9, "filled_d_states'_centre_relative_to_the_Fermi_level_eV": -2.71}, "atom_of_the_foot": {"neighbours_within_3.1_ang": 11, "filled_d_states'_centre_relative_to_the_Fermi_level_eV": -3.09}, "atom_of_the_edge": {"neighbours_within_3.1_ang": 7, "filled_d_states'_centre_relative_to_the_Fermi_level_eV": -2.6}}, "bulk_lattices_ang": {"r²SCAN+rVV10": {"a": 2.701, "c": 4.253}, "PBEsol": {"a": 2.687, "c": 4.235}, "RPBE": {"a": 2.728, "c": 4.299}}, "run_times": ["r²SCAN+rVV10 fit of a bulk lattice, in VASP (2 atoms): 517 s on 16 vCPUs (AMD EPYC).", "PBEsol fit of a bulk lattice, in VASP (2 atoms): 189 s on 16 vCPUs (AMD EPYC).", "RPBE fit of a bulk lattice, in VASP (2 atoms): 158 s on 16 vCPUs (AMD EPYC).", "PBEsol relaxation of a slab, in VASP, 12 runs (46 to 139 atoms): 730 to 5,057 s each on 32 vCPUs (AMD EPYC).", "PBEsol relaxation of a slab, in VASP, which ended unfinished, 9 runs (139 atoms): 3,515 to 5,517 s each on 32 vCPUs (AMD EPYC, Intel Xeon).", "PBEsol single point of a slab, in VASP, 5 runs (138 to 139 atoms): 1,654 to 4,052 s each on 32 vCPUs (AMD EPYC).", "r²SCAN+rVV10 single point of a slab, in VASP, 3 runs (139 atoms): 3,713 to 5,537 s each on 32 vCPUs (AMD EPYC, Intel Xeon).", "RPBE single point of a slab, in VASP, 3 runs (139 atoms): 2,416 to 4,259 s each on 32 vCPUs (AMD EPYC, Intel Xeon)."]}